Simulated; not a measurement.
{"material": "P6/mmm TaB₂(10-11) on Pnnm In₄Te₃(010)", "family": "metals on semiconductors and insulators", "design": {"substrate": "In4Te3", "film": "TaB2", "fit": 1}, "method": "One abrupt interface between two stoichiometric slabs in vacuum, at 0 K, with the film strained to the substrate. Indices are on the axes of each space group's standard setting. Each crystal was relaxed beforehand in r²SCAN+rVV10 in VASP. The learned potential PET-MAD ranked its faces and endings, and with D3 chose the arrangement, and but for magnetic metals and some other magnets set the film's thinning and inner displacements and each slab's far face, which DFT holds as they are. r²SCAN+rVV10 in our DFT code (PAW, 480 eV, dipole correction) relaxed up to 6 Å on each side of the interface, and the same atoms of each slab alone, for up to three pairs of endings. The values are those of the pair with the highest work of separation less the cost of its two cuts, which is the potential's less what the bare slabs gain in DFT. Band edges are those of the unstrained bulk crystals in HSE06, plus any spin–orbit shift from r²SCAN in VASP, lined up by the atoms' potentials in each slab's middle, and followed to the interface along any field there.", "check_against_measurements": {"summary": "The barriers were compared with published measurements on 249 pairs, whatever face was measured and with a pair's two barriers related by its measured gap, and were 0.45 eV off for electrons and 0.53 for holes (root mean square), with the largest misses on wide gaps. Their differences between two substrates under one metal beat predicting none, though for electrons only narrowly without the gaps of over 5 eV, but those between two metals on one substrate didn't: they were 0.44 eV off against 0.38, though 70% of those measured at 0.2 eV or more had the right sign. The works were compared with those of 62 pairs, mostly from liquid drops on ceramics or glass and then raised by 28% (the median by which the solid metals' calculated surface energies exceed their liquids' measured surface tensions), and were 0.76 J/m² too high on average, most of all on nitrides, SiC and diamond, and their differences were worse than predicting none (1.04 against 0.54 J/m²). The dipole is unchecked. Where two metals' barriers were calculated to differ by 0.65 eV or more, the measured difference was typically a third of that, so a ranking of metals is the calculation's, and may not hold in real contacts. The 25 electron barriers that were calculated at 0.6 eV or less, with 1.5 eV or more for holes, were 0.5 eV too low on average. About a fifth of the library was added after this comparison: most of its magnets, ordered alloys and semimetals, every crystal of over 24 atoms, and those with Pr, Nd or a noble gas. Eleven electron barriers with those metals, seven of them Cr's, were then 0.77 eV off, or 0.43 without Cr on BN, which was 2.2 eV too low. Three more were stopped unfinished.", "properties": {"electron barrier": {"bar": "missed, with an error in a change of substrate of 0.63 eV, against a bar of 0.40 and 1.31 for predicting no change", "least_change_taken_as_resolved": "0.65 eV"}, "hole barrier": {"bar": "missed, with an error in a change of substrate of 0.80 eV, against a bar of 0.40 and 1.71 for predicting no change", "least_change_taken_as_resolved": "0.8 eV"}}, "failed": {"a barrier's change between two metals on one substrate": "an error of 0.44 eV, against a bar of 0.40 and 0.38 for predicting no change", "work of separation": "an error in a change of 1.04 J/m², against a bar of 0.45 and 0.54 for predicting no change"}}, "known_limit": "Against measurements of liquid metals on crystals with a gap, this method's works of separation did worse than predicting no change. They are those of ideal, clean faces, and can be many times the measured ones, above all on diamond, SiC and nitrides.", "warnings": ["Only those faces of In₄Te₃ that have small cells were tried, so it may have one of lower energy.", "Nothing tests how far the two crystals would react in time, or whether this interface could be grown. Other faces, endings or oxygen contents can give very different values."], "caution": "Some of these results are doubtful; see the notes after them.", "substrate": {"formula": "In4Te3", "space_group": "Pnnm", "lattice_lengths_A": [12.834, 15.778, 4.45], "face": "(010)", "cells_in_the_ending": 1, "outer_planes_before_relaxing": "InTe, In at 1.8 Å, Te at 2.7 Å", "on_the_relaxed_bare_face": "each element's outermost atom lies at a depth of 0.0 Å for Te and 0.4 Å for In", "hse06_gap_eV": 0.47, "r2scan_rvv10_gap_without_spin_orbit_coupling_eV": 0.36, "spin_orbit_coupling_included": true, "bare_ionisation_energy_eV": 4.57, "bare_electron_affinity_eV": 4.1}, "film": {"formula": "TaB2", "space_group": "P6/mmm", "lattice_lengths_A": [3.082, 3.082, 3.31], "face": "(10-11)", "cells_in_the_ending": 1, "outer_planes_before_relaxing": "B, Ta at 0.3 Å, B at 0.7 Å, B at 2.1 Å", "on_the_relaxed_bare_face": "each element's outermost atom lies at a depth of 0.0 Å for B and 0.4 Å for Ta", "note": "The lattice lengths are the unstrained crystal's, and the bare levels the strained film's.", "bare_work_function_eV": 4.49}, "fit": "9 cells of TaB₂(10-11) on 2 of In₄Te₃(010), with [1-210] along [001], in 114.2 Å² and 246 atoms; the film is strained by +0.6% and −3.7% in the plane and +1.0% along its normal", "values": {"electron_barrier_eV": 0.4, "hole_barrier_eV": 0.07, "work_of_separation_J_per_m2": 0.51, "shortest_distance_across_A": 2.44, "interface_dipole_eV": -0.01}, "standard_errors": {"electron_barrier_eV": 0.2, "hole_barrier_eV": 0.2, "interface_dipole_eV": 0.2}, "definitions": {"electron_barrier_eV": "The substrate's conduction edge less the Fermi level.", "hole_barrier_eV": "The Fermi level less the substrate's valence edge.", "work_of_separation_J_per_m2": "The energy to part the interface into two relaxed slabs, with the film still strained.", "shortest_distance_across_A": "The shortest distance between an atom of the substrate and one of the film.", "interface_dipole_eV": "How far joining raises the film's levels against the substrate's, from where a common vacuum level puts them.", "standard_errors": "Rough allowances for tied endings, a field in a slab, charge in r²SCAN's bands or a semimetal's gap on the k-mesh. They aren't statistical, and leave out the method's own error."}, "search": ["the learned potential PET-MAD, with D3's dispersion, relaxed 32 placings, and has a work of separation of 0.73 J/m² for this one", "In₄Te₃ ends, before relaxing and in one cell of its face, in InTe, In at 1.8 Å, Te at 2.7 Å", "TaB₂ ends, before relaxing and in one cell of its face, in B, Ta at 0.3 Å, B at 0.7 Å, B at 2.1 Å"], "other_endings": [], "bonding": "shortest distance across 2.44 Å (B–Te, the film's atom first); contacts within 1.17 times their covalent radii and 0.7 Å of both atoms' shortest: B–Te 0.9 per nm² at 2.44 Å, B–In 1.8 per nm² at 2.58–2.63 Å, Ta–Te 2.6 per nm² at 2.84–3.08 Å, Ta–In 0.9 per nm² at 3.26 Å", "structure": {"cell_A": [[-8.9, 0.0, 0.0], [-4.45, -12.834, 0.0], [0.0, 0.0, 51.84]], "symbols": "Te In In Te In In Te Te In In Te Te In In In In Te Te In In Te Te In In Te Te In In In In Te Te In In Te Te In In Te In In Te Te In In Te In In Te Te In In Te Te In In In In Te Te In In Te Te In In Te Te In In In In Te Te In In Te Te In In Te In In Te B Ta B B Ta B B Ta B B Ta B B Ta B B Ta B B Ta B B Ta B B Ta B B Ta B B Ta B B Ta B B Ta B B Ta B B Ta B B Ta B B Ta B B Ta B B Ta B B Ta B B Ta B B Ta B B Ta B B Ta B B Ta B B Ta B B Ta B B Ta B B Ta B B Ta B B Ta B B Ta B B Ta B B Ta B B Ta B B Ta B B Ta B B Ta B B Ta B B Ta B B Ta B B Ta B B Ta B B Ta B B Ta B B Ta B B Ta B B Ta B B Ta B B Ta B B Ta B B Ta B B Ta B B Ta B", "substrate_atoms": 84, "positions_from_the_learned_potential_A": [[-8.9, -4.59, 6.6], [-8.9, -1.49, 7.02], [-6.68, -4.64, 8.36], [-6.68, -1.88, 9.38], [-6.67, -6.07, 10.75], [-8.9, -1.93, 11.35], [-6.67, -11.06, 11.15], [-8.89, -4.68, 12.12], [-6.68, -8.46, 12.27], [-8.89, -12.26, 12.62], [-8.9, -8.21, 14.14], [-6.67, -1.91, 14.45], [-6.67, -5.08, 14.53], [-8.9, -10.96, 15.08], [-8.9, -1.87, 16.24], [-6.67, -7.76, 16.8], [-6.67, -10.92, 16.87], [-8.9, -4.62, 17.18], [-8.9, -0.32, 18.56], [-6.67, -4.42, 19.05], [-8.9, -8.17, 19.22], [-6.67, -1.75, 19.99], [-8.9, -10.84, 20.16], [-6.67, -6.74, 20.65], [-6.67, -11.04, 22.03], [-8.9, -4.51, 22.34], [-8.9, -1.34, 22.42], [-6.67, -8.29, 22.97], [-6.67, -4.54, 24.13], [-8.9, -11.5, 24.68], [-8.9, -8.33, 24.76], [-6.67, -1.8, 25.07], [-6.68, -5.87, 26.58], [-8.9, -2.11, 26.91], [-6.69, -11.04, 27.01], [-8.91, -4.66, 28.07], [-6.71, -8.31, 27.92], [-8.89, -12.49, 28.34], [-8.78, -8.13, 29.95], [-8.71, -10.88, 30.63], [-5.45, -6.09, 32.17], [-6.78, -12.65, 32.1], [-4.45, -4.59, 6.6], [-4.45, -1.49, 7.02], [-2.23, -4.64, 8.36], [-2.23, -1.88, 9.38], [-2.22, -6.07, 10.75], [-4.45, -1.93, 11.35], [-11.12, -11.06, 11.15], [-4.44, -4.68, 12.12], [-11.13, -8.46, 12.27], [-4.44, -12.26, 12.62], [-4.45, -8.21, 14.14], [-2.22, -1.91, 14.45], [-2.22, -5.08, 14.53], [-4.45, -10.96, 15.08], [-4.45, -1.87, 16.24], [-11.12, -7.76, 16.8], [-11.12, -10.92, 16.87], [-4.45, -4.62, 17.18], [-4.45, -0.32, 18.56], [-2.22, -4.42, 19.05], [-4.45, -8.17, 19.22], [-2.22, -1.75, 19.99], [-4.45, -10.84, 20.16], [-11.12, -6.74, 20.65], [-11.12, -11.04, 22.03], [-4.45, -4.51, 22.34], [-4.45, -1.34, 22.42], [-11.12, -8.29, 22.97], [-2.22, -4.54, 24.13], [-4.45, -11.5, 24.68], [-4.45, -8.33, 24.76], [-2.22, -1.8, 25.07], [-2.23, -5.9, 26.59], [-4.45, -2.1, 26.93], [-11.12, -11.0, 27.12], [-4.46, -4.66, 28.07], [-11.07, -8.29, 28.1], [-4.45, -12.5, 28.3], [-4.54, -8.26, 29.83], [-4.77, -10.99, 30.62], [-2.24, -6.13, 32.16], [-11.21, -10.87, 32.02], [-9.75, -5.89, 45.24], [-11.24, -7.66, 44.83], [-2.34, -5.24, 44.84], [-2.34, -4.14, 43.17], [-9.75, -5.97, 42.83], [-9.75, -3.56, 42.49], [-2.34, -6.69, 41.1], [-2.34, -4.28, 40.75], [-9.75, -6.15, 40.4], [-9.75, -5.02, 39.0], [-11.24, -6.89, 38.65], [-2.34, -4.47, 38.31], [-9.75, -7.61, 36.91], [-9.75, -5.21, 36.56], [-11.24, -7.04, 36.22], [-2.34, -5.92, 34.75], [-9.76, -7.76, 34.56], [-9.77, -5.29, 34.13], [-8.27, -1.61, 45.24], [-9.75, -3.39, 44.83], [-0.85, -0.96, 44.84], [-5.3, -12.7, 43.17], [-8.27, -1.69, 42.83], [-12.72, -12.11, 42.49], [-0.85, -2.42, 41.1], [-5.3, -12.83, 40.75], [-8.27, -1.87, 40.4], [-8.27, -0.74, 39.0], [-9.75, -2.61, 38.65], [-0.85, -0.19, 38.29], [-8.27, -3.34, 36.92], [-8.27, -0.92, 36.56], [-9.75, -2.76, 36.23], [-0.85, -1.67, 34.63], [-8.26, -3.48, 34.58], [-8.29, -1.02, 34.14], [-11.24, -10.17, 45.24], [-12.72, -11.94, 44.83], [-3.82, -9.52, 44.84], [-3.82, -8.42, 43.17], [-11.24, -10.25, 42.83], [-11.24, -7.84, 42.49], [-3.82, -10.97, 41.1], [-3.82, -8.56, 40.75], [-11.24, -10.42, 40.4], [-11.24, -9.3, 39.0], [-12.72, -11.17, 38.65], [-3.82, -8.75, 38.3], [-11.24, -11.9, 36.9], [-11.24, -9.47, 36.57], [-12.71, -11.31, 36.21], [-3.82, -10.19, 34.69], [-11.23, -12.09, 34.54], [-11.23, -9.62, 34.03], [-3.82, -5.89, 45.24], [-5.3, -7.66, 44.83], [-5.3, -5.24, 44.84], [-5.3, -4.14, 43.17], [-3.82, -5.97, 42.83], [-3.82, -3.56, 42.49], [-5.3, -6.69, 41.1], [-5.3, -4.28, 40.75], [-3.82, -6.15, 40.4], [-3.82, -5.02, 39.0], [-5.31, -6.89, 38.65], [-5.31, -4.47, 38.31], [-3.82, -7.62, 36.91], [-3.82, -5.2, 36.58], [-5.3, -7.04, 36.23], [-5.3, -5.91, 34.77], [-3.82, -7.77, 34.55], [-3.83, -5.3, 34.17], [-2.34, -1.61, 45.24], [-3.82, -3.39, 44.83], [-3.82, -0.96, 44.84], [-8.27, -12.7, 43.17], [-2.34, -1.69, 42.83], [-6.79, -12.11, 42.49], [-3.82, -2.42, 41.1], [-8.27, -12.83, 40.75], [-2.34, -1.87, 40.4], [-2.34, -0.74, 39.0], [-3.82, -2.61, 38.65], [-3.82, -0.19, 38.29], [-2.34, -3.34, 36.92], [-2.34, -0.92, 36.56], [-3.82, -2.76, 36.23], [-3.83, -1.67, 34.63], [-2.34, -3.5, 34.58], [-2.34, -1.11, 34.15], [-5.3, -10.17, 45.24], [-6.79, -11.94, 44.83], [-6.79, -9.52, 44.84], [-6.79, -8.42, 43.17], [-5.3, -10.25, 42.83], [-5.3, -7.84, 42.49], [-6.79, -10.97, 41.1], [-6.79, -8.56, 40.75], [-5.3, -10.42, 40.4], [-5.3, -9.3, 39.0], [-6.79, -11.17, 38.64], [-6.79, -8.75, 38.3], [-5.3, -11.9, 36.9], [-5.3, -9.48, 36.57], [-6.79, -11.31, 36.21], [-6.79, -10.17, 34.64], [-5.31, -12.04, 34.53], [-5.29, -9.58, 34.15], [-6.79, -5.89, 45.24], [-8.27, -7.66, 44.83], [-8.27, -5.24, 44.84], [-8.27, -4.14, 43.17], [-6.79, -5.97, 42.83], [-6.79, -3.56, 42.49], [-8.27, -6.69, 41.1], [-8.27, -4.28, 40.75], [-6.79, -6.15, 40.4], [-6.79, -5.02, 39.0], [-8.27, -6.89, 38.65], [-8.27, -4.47, 38.31], [-6.79, -7.62, 36.91], [-6.79, -5.2, 36.57], [-8.27, -7.03, 36.22], [-8.27, -5.92, 34.59], [-6.78, -7.77, 34.55], [-6.78, -5.29, 34.15], [-5.3, -1.61, 45.24], [-6.79, -3.39, 44.83], [-6.79, -0.96, 44.84], [-11.24, -12.7, 43.17], [-5.3, -1.69, 42.83], [-9.75, -12.11, 42.49], [-6.79, -2.42, 41.1], [-11.24, -12.83, 40.75], [-5.3, -1.87, 40.4], [-5.3, -0.74, 39.0], [-6.79, -2.61, 38.65], [-6.79, -0.2, 38.3], [-5.31, -3.34, 36.92], [-5.3, -0.92, 36.56], [-6.79, -2.76, 36.24], [-6.79, -1.66, 34.33], [-5.32, -3.48, 34.57], [-5.28, -1.02, 34.15], [-8.27, -10.17, 45.24], [-9.75, -11.94, 44.83], [-9.75, -9.52, 44.84], [-9.75, -8.42, 43.17], [-8.27, -10.25, 42.83], [-8.27, -7.84, 42.49], [-9.75, -10.97, 41.1], [-9.75, -8.56, 40.75], [-8.27, -10.42, 40.4], [-8.27, -9.3, 39.0], [-9.75, -11.17, 38.65], [-9.75, -8.75, 38.3], [-8.27, -11.9, 36.9], [-8.27, -9.48, 36.57], [-9.76, -11.31, 36.21], [-9.75, -10.18, 34.7], [-8.26, -12.03, 34.53], [-8.28, -9.56, 34.15]], "relaxed_positions_A": [[-8.9, -4.59, 6.6], [-8.9, -1.49, 7.02], [-6.68, -4.64, 8.36], [-6.68, -1.88, 9.38], [-6.67, -6.07, 10.75], [-8.9, -1.93, 11.35], [-6.67, -11.06, 11.15], [-8.89, -4.68, 12.12], [-6.68, -8.46, 12.27], [-8.89, -12.26, 12.62], [-8.9, -8.21, 14.14], [-6.67, -1.91, 14.45], [-6.67, -5.08, 14.53], [-8.9, -10.96, 15.08], [-8.9, -1.87, 16.24], [-6.67, -7.76, 16.8], [-6.67, -10.92, 16.87], [-8.9, -4.62, 17.18], [-8.9, -0.32, 18.56], [-6.67, -4.42, 19.05], [-8.9, -8.17, 19.22], [-6.67, -1.75, 19.99], [-8.9, -10.84, 20.16], [-6.67, -6.74, 20.65], [-6.67, -11.04, 22.03], [-8.9, -4.51, 22.34], [-8.9, -1.34, 22.42], [-6.67, -8.29, 22.97], [-6.67, -4.54, 24.13], [-8.9, -11.5, 24.68], [-8.9, -8.33, 24.76], [-6.67, -1.8, 25.07], [-6.69, -5.8, 26.61], [-8.9, -2.07, 26.88], [-6.69, -10.98, 27.0], [-8.9, -4.56, 28.1], [-6.71, -8.26, 27.92], [-8.91, -12.46, 28.31], [-8.76, -8.1, 29.98], [-8.73, -10.85, 30.57], [-5.51, -6.03, 32.1], [-6.67, -12.33, 31.97], [-4.45, -4.59, 6.6], [-4.45, -1.49, 7.02], [-2.23, -4.64, 8.36], [-2.23, -1.88, 9.38], [-2.22, -6.07, 10.75], [-4.45, -1.93, 11.35], [-11.12, -11.06, 11.15], [-4.44, -4.68, 12.12], [-11.13, -8.46, 12.27], [-4.44, -12.26, 12.62], [-4.45, -8.21, 14.14], [-2.22, -1.91, 14.45], [-2.22, -5.08, 14.53], [-4.45, -10.96, 15.08], [-4.45, -1.87, 16.24], [-11.12, -7.76, 16.8], [-11.12, -10.92, 16.87], [-4.45, -4.62, 17.18], [-4.45, -0.32, 18.56], [-2.22, -4.42, 19.05], [-4.45, -8.17, 19.22], [-2.22, -1.75, 19.99], [-4.45, -10.84, 20.16], [-11.12, -6.74, 20.65], [-11.12, -11.04, 22.03], [-4.45, -4.51, 22.34], [-4.45, -1.34, 22.42], [-11.12, -8.29, 22.97], [-2.22, -4.54, 24.13], [-4.45, -11.5, 24.68], [-4.45, -8.33, 24.76], [-2.22, -1.8, 25.07], [-2.21, -5.84, 26.62], [-4.45, -2.07, 26.91], [-11.09, -10.94, 27.05], [-4.45, -4.59, 28.1], [-11.01, -8.25, 28.09], [-4.42, -12.46, 28.24], [-4.5, -8.18, 29.79], [-4.68, -10.89, 30.49], [-2.23, -6.18, 32.14], [-11.19, -10.92, 32.0], [-9.76, -5.92, 45.32], [-11.24, -7.7, 44.9], [-2.34, -5.28, 44.92], [-2.34, -4.18, 43.25], [-9.76, -6.0, 42.91], [-9.76, -3.59, 42.57], [-2.35, -6.73, 41.18], [-2.35, -4.31, 40.83], [-9.76, -6.18, 40.48], [-9.76, -5.06, 39.08], [-11.25, -6.92, 38.75], [-2.34, -4.5, 38.39], [-9.76, -7.63, 36.98], [-9.76, -5.22, 36.66], [-11.25, -7.05, 36.29], [-2.35, -5.9, 34.81], [-9.76, -7.77, 34.63], [-9.78, -5.29, 34.21], [-8.28, -1.64, 45.32], [-9.76, -3.42, 44.9], [-0.86, -1.0, 44.92], [-5.31, -12.73, 43.25], [-8.28, -1.73, 42.91], [-12.73, -12.15, 42.57], [-0.86, -2.45, 41.18], [-5.31, -12.87, 40.83], [-8.28, -1.9, 40.48], [-8.28, -0.78, 39.08], [-9.76, -2.65, 38.76], [-0.86, -0.23, 38.37], [-8.28, -3.36, 36.99], [-8.27, -0.94, 36.63], [-9.76, -2.77, 36.31], [-0.85, -1.67, 34.63], [-8.26, -3.47, 34.66], [-8.3, -1.03, 34.19], [-11.24, -10.2, 45.32], [-12.73, -11.98, 44.9], [-3.83, -9.55, 44.92], [-3.83, -8.46, 43.25], [-11.24, -10.28, 42.91], [-11.24, -7.87, 42.57], [-3.83, -11.01, 41.18], [-3.83, -8.59, 40.83], [-11.25, -10.46, 40.48], [-11.25, -9.34, 39.08], [-12.73, -11.21, 38.75], [-3.83, -8.78, 38.38], [-11.24, -11.91, 36.96], [-11.24, -9.49, 36.66], [-12.72, -11.33, 36.27], [-3.83, -10.18, 34.71], [-11.25, -12.08, 34.59], [-11.24, -9.63, 34.07], [-3.83, -5.92, 45.32], [-5.31, -7.7, 44.9], [-5.31, -5.28, 44.92], [-5.31, -4.18, 43.25], [-3.83, -6.0, 42.91], [-3.83, -3.59, 42.57], [-5.31, -6.73, 41.18], [-5.31, -4.31, 40.83], [-3.83, -6.18, 40.48], [-3.83, -5.06, 39.08], [-5.31, -6.93, 38.74], [-5.31, -4.5, 38.39], [-3.83, -7.63, 36.98], [-3.83, -5.2, 36.67], [-5.31, -7.05, 36.3], [-5.31, -5.9, 34.83], [-3.83, -7.77, 34.63], [-3.84, -5.31, 34.23], [-2.34, -1.64, 45.32], [-3.83, -3.42, 44.9], [-3.83, -1.0, 44.92], [-8.28, -12.73, 43.25], [-2.34, -1.73, 42.91], [-6.8, -12.15, 42.57], [-3.83, -2.45, 41.18], [-8.28, -12.87, 40.83], [-2.35, -1.9, 40.48], [-2.35, -0.78, 39.08], [-3.83, -2.65, 38.75], [-3.83, -0.23, 38.37], [-2.34, -3.35, 36.99], [-2.34, -0.94, 36.65], [-3.83, -2.78, 36.33], [-3.84, -1.67, 34.4], [-2.36, -3.48, 34.67], [-2.34, -1.08, 34.28], [-5.31, -10.2, 45.32], [-6.79, -11.98, 44.9], [-6.79, -9.55, 44.92], [-6.79, -8.46, 43.25], [-5.31, -10.28, 42.91], [-5.31, -7.87, 42.57], [-6.8, -11.01, 41.18], [-6.8, -8.59, 40.83], [-5.31, -10.46, 40.48], [-5.31, -9.34, 39.08], [-6.8, -11.21, 38.73], [-6.79, -8.78, 38.38], [-5.31, -11.91, 36.97], [-5.31, -9.5, 36.65], [-6.79, -11.33, 36.28], [-6.8, -10.17, 34.71], [-5.34, -12.05, 34.6], [-5.31, -9.57, 34.24], [-6.79, -5.92, 45.32], [-8.28, -7.7, 44.9], [-8.28, -5.28, 44.92], [-8.28, -4.18, 43.25], [-6.79, -6.0, 42.91], [-6.8, -3.59, 42.57], [-8.28, -6.73, 41.18], [-8.28, -4.31, 40.83], [-6.8, -6.18, 40.48], [-6.8, -5.06, 39.08], [-8.28, -6.93, 38.74], [-8.28, -4.5, 38.39], [-6.8, -7.63, 36.97], [-6.8, -5.21, 36.67], [-8.28, -7.04, 36.3], [-8.28, -5.91, 34.64], [-6.8, -7.77, 34.63], [-6.78, -5.3, 34.23], [-5.31, -1.64, 45.32], [-6.79, -3.42, 44.9], [-6.79, -1.0, 44.92], [-11.24, -12.73, 43.25], [-5.31, -1.73, 42.91], [-9.76, -12.15, 42.57], [-6.8, -2.45, 41.18], [-11.25, -12.87, 40.83], [-5.31, -1.9, 40.48], [-5.31, -0.78, 39.08], [-6.8, -2.64, 38.75], [-6.79, -0.23, 38.37], [-5.31, -3.35, 36.99], [-5.32, -0.94, 36.63], [-6.8, -2.79, 36.33], [-6.8, -1.66, 34.26], [-5.32, -3.46, 34.65], [-5.31, -1.02, 34.17], [-8.28, -10.2, 45.32], [-9.76, -11.98, 44.9], [-9.76, -9.55, 44.92], [-9.76, -8.46, 43.25], [-8.28, -10.28, 42.91], [-8.28, -7.87, 42.57], [-9.76, -11.01, 41.18], [-9.76, -8.59, 40.83], [-8.28, -10.46, 40.48], [-8.28, -9.34, 39.08], [-9.76, -11.2, 38.74], [-9.76, -8.78, 38.38], [-8.28, -11.92, 36.96], [-8.28, -9.49, 36.65], [-9.76, -11.34, 36.27], [-9.76, -10.19, 34.74], [-8.25, -12.07, 34.6], [-8.28, -9.57, 34.24]], "largest_force_eV_per_A": 0.045}, "notes_on_the_results": {"warnings": ["The Fermi level has reached r²SCAN's own valence band, whose carriers hold it back, so the barriers are less sure. The edges are read just behind the relaxed atoms.", "The joined cell has rearranged, moving an atom of In in In₄Te₃ by 2.1 Å, and another search could end elsewhere.", "The crystals have begun to react or mix, and the values include that. These atoms have lost at least half of their shortest bonds to their own crystal, and are bonded to the other: 1 In of In₄Te₃ (from Te to B)."]}, "run_times": ["structure search with the learned potential PET-MAD and D3 (246 atoms): 370 s on 16 vCPUs (AMD EPYC).", "r²SCAN+rVV10 potentials and edges of a bulk crystal in our DFT code (28 atoms): 22 s on 16 vCPUs (Intel Xeon).", "HSE06 band edges of a bulk crystal in our DFT code (28 atoms): 15 s on 60 vCPUs (AMD EPYC).", "r²SCAN+rVV10 relaxation of a slab in our DFT code, 3 runs (84 to 246 atoms): 181 to 1,606 s each on 16 vCPUs (Intel Xeon).", "r²SCAN+rVV10 single point of a slab in our DFT code (246 atoms): 746 s on 60 vCPUs (Intel Xeon).", "r²SCAN+rVV10 single point of a slab in our DFT code, 2 runs (84 to 162 atoms): 302 to 314 s each on 16 vCPUs (Intel Xeon)."]}